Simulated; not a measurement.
{"formula": "RaSr2In6O12", "space_group": "P-6", "property": "Bader charges", "method": {"name": "r²SCAN, with Bader's analysis of the density", "program": "our DFT code", "known_error": "In our tests on over 100 crystals, our DFT code's and VASP's mean charges of an element differed by 0.01 e in the median, and by about 0.3 e at most, in perchlorates, where our DFT code's match a calculation with all the electrons."}, "notes": ["A Bader charge is not an oxidation state: in a salt it's usually smaller, and in an alloy it also counts how the atoms share the space.", "Our own script averages the atoms' charges, and gives any maximum of the density on a bond between two like atoms of a non-metal or metalloid to those atoms.", "The values leave out spin–orbit coupling.", "The remaining notes are on the crystal's structure and ground state.", "Nearly all the compounds of Ra from which the hull is built are copies of like elements' compounds, so a missing competing phase is likelier than usual.", "The gap in r²SCAN is typically 20 to 30% too narrow, by our tests."], "values": {"mean_charges_e": {"Ra": 1.59, "Sr": 1.58, "In": 1.9, "O": -1.35}, "mean_basin_volumes_Å3": {"Ra": 24.8, "Sr": 15.2, "In": 12.0, "O": 13.5}}, "structure": {"cell": {"a": 10.038, "c": 3.32}, "sites": [["Ra", "1a", 0, 0, 0], ["Sr", "1c", "1/3", "2/3", 0], ["Sr", "1f", "2/3", "1/3", 0.5], ["In", "3j", 0.0022, 0.3524, 0], ["In", "3k", 0.3509, 0.3498, 0.5], ["O", "3j", 0.1171, 0.8007, 0], ["O", "3j", 0.5226, 0.3971, 0], ["O", "3k", 0.1214, 0.5203, 0.5], ["O", "3k", 0.2914, 0.1057, 0.5]], "relaxed_in": "r²SCAN", "starting_structure": "a guess, made by putting other elements into another crystal's structure, with its cell estimated from like compounds, by learned potentials and a fit to DFT's volumes"}, "ground_state": {"method": "r²SCAN", "program": "our DFT code", "energy_above_hull_meV_per_atom": 19, "magnetic_order": "none"}, "run_times": {"this_property": ["Our DFT code, r²SCAN single point with Bader charges (21 atoms, 176 k-points): 71 s on 4 vCPUs (Intel Xeon)."]}}